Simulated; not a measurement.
{"formula": "RbAs2S4", "space_group": "P-1", "property": "effective masses", "method": {"name": "r²SCAN+rVV10 without spin–orbit coupling or phonons, as the bare bands' conductivity masses, averaged over each edge's carriers at 300 K", "program": "The DFT code and BoltzTraP2 26.3.1", "known_error": "In our tests against HSE06 with spin–orbit coupling, r²SCAN's mean masses were 8% off for the electrons of 12 semiconductors and 13% off for the holes of nine, which were mostly too light."}, "notes": ["A carrier's mass is the harmonic mean over directions.", "The distance to the next band is the least at one k-point, among the states within 0.1 eV of the edge.", "Coordinates of k are in the reciprocal axes of the conventional cell.", "The remaining notes are on the crystal's structure and ground state.", "The gap in r²SCAN+rVV10 is typically 20 to 30% too narrow, by our tests."], "values": {"electron_mass_mₑ": 0.87, "electron_masses_by_direction_mₑ": {"at 12° from b": 0.38, "at 27° from [111]": 2.0, "at 3° from [10−1]": 3.1}, "electron_density_of_states_mass_mₑ": 1.7, "effective_density_of_conduction_states_at_300_K_per_cm3": 5.6e+19, "conduction_bottom_at": "zone-boundary point k = (0.5, −0.5, 0)", "distance_to_the_next_conduction_band_eV": 0.12, "hole_mass_mₑ": 1.3, "hole_masses_by_direction_mₑ": {"at 5° from b": 0.78, "at 9° from [10−1]": 1.2, "at 26° from the normal to the bc plane": 4.4}, "hole_density_of_states_mass_mₑ": 1.8, "effective_density_of_valence_states_at_300_K_per_cm3": 6e+19, "valence_top_at": "zone-boundary point k = (0, 0, 0.5)", "distance_to_the_next_valence_band_eV": 0.29}, "structure": {"cell": {"a": 6.223, "b": 6.363, "c": 9.134, "alpha": 88.96, "beta": 98.71, "gamma": 103.21}, "sites": [["Rb", "2i", 0.1536, 0.3123, 0.4235], ["As", "2i", 0.1747, 0.3504, 0.9432], ["As", "2i", 0.4113, 0.8929, 0.1872], ["S", "2i", 0.0705, 0.8105, 0.2644], ["S", "2i", 0.1551, 0.6925, 0.9055], ["S", "2i", 0.4248, 0.9148, 0.5855], ["S", "2i", 0.4723, 0.4124, 0.7684]], "relaxed_in": "r²SCAN+rVV10", "starting_structure": "a guess, made by putting other elements into another crystal's structure, and relaxing or resizing it with learned potentials"}, "ground_state": {"method": "r²SCAN+rVV10", "program": "dft", "energy_above_hull_meV_per_atom": 4, "magnetic_order": "none"}, "run_times": {"this_property": ["r²SCAN+rVV10 single point with band energies, 5 runs (14 atoms, 32 k-points): from 9 s (bands at 85 k-points) to 24 s (bands at 320 k-points) on 16 vCPUs (AMD EPYC), summing to 87 s.", "r²SCAN+rVV10 single point with band energies (14 atoms, 32 k-points, bands at 1 k-point): 18 s on 4 vCPUs (Intel Xeon).", "BoltzTraP2, band interpolation and Boltzmann transport (14 atoms, 5 bands, 598 irreducible k-points): 8 s on 4 vCPUs (AMD EPYC).", "Together these used 25 vCPU-minutes."]}}